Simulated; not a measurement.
{"formula": "LiTl2LuBr6", "space_group": "P2_1/c", "property": "Bader charges", "method": {"name": "r²SCAN+rVV10, with Bader's analysis of the density", "program": "our DFT code", "known_error": "In our tests on over 100 crystals, our DFT code's and VASP's mean charges of an element differed by 0.01 e in the median, and by about 0.3 e at most, in perchlorates, where our DFT code's match a calculation with all the electrons."}, "notes": ["A Bader charge is not an oxidation state: in a salt it's usually smaller, and in an alloy it also counts how the atoms share the space.", "Our own script averages the atoms' charges, and gives any maximum of the density on a bond between two like atoms of a non-metal or metalloid to those atoms.", "The values leave out spin–orbit coupling.", "The remaining notes are on the crystal's structure and ground state.", "Without spin–orbit coupling, the gap in r²SCAN+rVV10 of a halide of Tl or Pb is typically about 10% too narrow.", "With spin–orbit coupling a gap in r²SCAN+rVV10 is usually too narrow, so it needn't be nearer the real one than the gap without."], "caution": "The crystal's structure or ground state is in some doubt; see the notes after the results.", "structure": {"cell": {"a": 7.355, "b": 7.628, "c": 12.892, "beta": 124.4}, "sites": [["Li", "2a", 0, 0, 0], ["Tl", "4e", 0.2284, 0.0674, 0.7484], ["Lu", "2d", 0.5, 0, 0.5], ["Br", "4e", 0.1599, 0.2006, 0.462], ["Br", "4e", 0.2658, 0.7016, 0.4639], ["Br", "4e", 0.326, 0.0064, 0.249]], "relaxed_in": "r²SCAN+rVV10", "starting_structure": "a guess, made by putting other elements into another crystal's structure, and relaxing or resizing it with learned potentials"}, "values": {"mean_charges_e": {"Li": 0.92, "Tl": 0.72, "Lu": 2.04, "Br": -0.73}, "mean_basin_volumes_Å3": {"Li": 3.9, "Tl": 31.3, "Lu": 13.9, "Br": 36.3}}, "ground_state": {"method": "r²SCAN+rVV10", "program": "our DFT code", "energy_above_hull_meV_per_atom": 0, "magnetic_order": "none"}, "notes_on_the_results": {"notes": ["The remaining notes are on the crystal's structure and ground state.", "The crystal's relaxation moved far from the starting structure.", "The crystal's relaxation began in space group P-1 with 20 atoms in the primitive cell, and ended within 0.03 Å of the higher symmetry of space group P2_1/c."]}, "run_times": {"this_property": ["Our DFT code, r²SCAN+rVV10 single point with Bader charges (20 atoms, 64 k-points): 25 s on 16 vCPUs (Intel Xeon)."]}}